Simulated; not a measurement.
{"reaction": "WO2Cl2 + N2H4 → WO(NH2NH)(OH)Cl2", "what": "Addition in the gas: the H–NH2NH bond of N2H4 adds across W=O, with NH2NH going to W.", "about": "One reaction of two uncharged molecules in the gas. The first is a precursor for atomic layer or chemical vapour deposition, a fragment of one or the product of its earlier exchanges, and the other a co-reactant, etchant, by-product or radical that it may meet. Such reactions run where doses overlap, and are only analogues of those on a surface. The reaction was listed by rule, so the same pair may react faster in another way, and its molecules may never have been made. Each is taken as a monomer, though some, such as BH3 and many of Al's, dimerise. Formulas show which atoms are joined, and no multiple bonds.", "method": {"program": "PySCF 2.15.1, in Gaussian basis sets with density fitting. Elements beyond Kr have scalar-relativistic core potentials, and lighter ones no relativity.", "search": "The learned potential OrbMol-v2 searched each molecule's shapes, conformers and spins. It sought the path from random guesses with the bonds half made, and by drawing the free molecules together, and followed each saddle down on both sides. Isomers of one complex are taken to interconvert freely.", "structures": "The lowest few forms of each molecule and the lowest path's saddles were relaxed in ωB97X-D3(BJ), in def2-TZVP with def2-SVP on C and H. So were that path's intermediates, and the reactants' complex and the deepest one where the potential binds them by over 34 kJ/mol, in one whole spin. That functional also gave the harmonic vibrations (by finite differences), the dipoles, the Mayer bond orders and the Hirshfeld charges, whose free atoms are spherical, spin-restricted Hartree–Fock ones.", "energies": "Single points on those structures in def2-TZVPD, with no counterpoise correction. ωB97M-V is the main method, and each molecule has the spin that is lowest in it. Open shells are unrestricted, and so is a singlet saddle, pair's complex or molecule with a partly filled d shell, where ωB97X-D3(BJ) finds that lower. Those states were tested for stability only in that functional, from which the others start. The d⁰ molecules of Cr, Ru and Os were tested too, unless a doubt says otherwise, but are taken as open shells only where all four functionals prefer that by 8 kJ/mol or more, since exact exchange favours it. Other singlet molecules are restricted and untested. r²SCAN has no exact exchange, and usually puts barriers too low. Spin–orbit coupling is left out, but for the levels of free O, OH and halogen atoms, which are from separate first-order PBE0 runs in our DFT code.", "CCSD(T)": "On restricted Hartree–Fock orbitals with a frozen core, in def2-TZVPP, plus MP2's change on going to def2-QZVPP. It isn't extrapolated to a complete basis. Transition metals' outer s and p shells, and the d shells of Ga to Br and In to I, are correlated in these valence bases with no counterpoise correction, which overbinds their saddles and complexes (by up to 26 kJ/mol, or 39%, in a few tests in MP2).", "thermal_terms": "Ideal gases at 1 bar, of rigid rotors with unscaled harmonic vibrations, each in one conformer. The entropy of modes under about 100 cm⁻¹ is damped by Grimme's formula. All the methods share these terms.", "rates": "Transition-state theory from the free reactants over each saddle, with Eckart's tunnelling. That is in series with their meeting, as hard spheres 5 Å across, and with the products' parting, by detailed balance with such a meeting (or for a single product, with its falling apart at kT/h). They're forward rates, in the limit of high pressure, with any complex in a steady state. An error of 10 kJ/mol changes one eightfold at 300 °C. The shared entropies' error can be tenfold too, and isn't in the spread."}, "known_errors": ["Against measurements on small molecules, ωB97M-V missed three of our five marks. Its reaction enthalpies are off by 7 kJ/mol on average (8%) in 27 cases with no transition metal, which passed, and by 20 (24%) in 14 with one, which missed. Its 16 rates of abstraction are off threefold on average, which passed. Its 12 other rates are off twentyfold, and their changes between like cases by 106%, which missed. The worst are its only two of transition metals: Ti(NMe2)4 with NH3 is ten million times too slow, for no known reason, and Fe(CO)4 with H2, which changes spin, 20,000 times too fast. Its 20 activation energies are off by 7 kJ/mol (42%), which missed. In that order CCSD(T), which lacks that Ti case, is off by 6%, 16%, elevenfold, eightfold and 21%. Four more cases have no calculated rate. Nearly all the rates are of silanes and germanes, and none is of Mo, W, Ru, Rh or Ir, nor of an exchange between centres, a silylation, an addition to an oxo or a transfer of O.", "In 47 random cases with a rate, most of them small, a separate search from other random starts gave one over ten times higher in 1 (2%), by 300,000 times, and over ten times lower in 2.", "DFT refines only the potential's lowest saddle for a stage, unless that fails. "], "molecules": {"WO2Cl2": {"spin": "singlet", "charges_e": ["W +0.78"], "dipole_D": 1.84, "symmetry_number": 2}, "N2H4": {"spin": "singlet", "reacting_bonds": ["H–N 1.02 Å, order 0.99"], "dipole_D": 2.04, "symmetry_number": 2}, "WO(NH2NH)(OH)Cl2": {"spin": "singlet", "reacting_bonds": ["W–N 1.96 Å, order 1.05; summed over that group's 2 donor atoms, 1.53", "H–O 0.96 Å, order 0.93"], "charges_e": ["W +0.70"], "dipole_D": 5.31, "symmetry_number": 1}}, "the_parted_bond_in_the_product": "H–N 4.09 Å, order 0.00", "reaction_enthalpy_at_298_K_kJ_mol": {"ωB97M-V": -64.3, "PW6B95-D3(BJ)": -65.2, "PBE0-D3(BJ)": -68.4, "r²SCAN-D4": -67.2, "CCSD(T)": -55.4, "range": "13.0 kJ/mol, 20% of their mean size", "signs": "agree"}, "of_which_zero_point_kJ_mol": 5.2, "reaction_entropy_at_298_K_J_mol_K": -174.5, "ωB97M-V_reaction_free_energy_at_1_bar_kJ_mol": {"100 °C": 0.9, "200 °C": 18.2, "300 °C": 35.2, "400 °C": 51.8}, "paths": [{"whole_spin": "singlet", "tries": 232, "path": "The lowest found. A lower one may exist.", "stages": [{"saddle_between": "the reactants' complex and the product, by descents in DFT", "imaginary_mode_cm-1": "1554i", "enthalpy_over_the_free_reactants_at_298_K_kJ_mol": {"ωB97M-V": 37.2, "PW6B95-D3(BJ)": 35.0, "PBE0-D3(BJ)": 27.7, "r²SCAN-D4": 21.9, "CCSD(T)": 39.8, "range": "17.9 kJ/mol, 55% of their mean size", "signs": "agree"}, "of_which_zero_point_kJ_mol": -4.0, "entropy_at_298_K_J_mol_K": -180.4, "parting": ["H–N 1.31 Å, order 0.40"], "forming": ["W–N 2.16 Å, order 0.68; summed over that group's 2 donor atoms, 0.95", "H–O 1.19 Å, order 0.51"], "charge_on_the_first_reactants_atoms_e": -0.25, "structure_Å": "W 0.00 0.00 0.00; Cl -0.85 2.10 0.13; Cl -1.67 -0.95 -1.36; O 1.76 0.22 0.35; O -0.53 -0.78 1.40; N 1.21 -0.90 -1.55; H 2.01 -0.43 -0.62; H 1.05 -1.75 -2.07; N 0.82 0.29 -2.23; H 1.61 0.80 -2.61; H 0.11 0.12 -2.94"}], "lowest_complexes_found": [{"what": "the reactants' complex", "enthalpy_over_the_free_reactants_at_298_K_kJ_mol": {"ωB97M-V": -97.1, "PW6B95-D3(BJ)": -92.9, "PBE0-D3(BJ)": -97.5, "r²SCAN-D4": -100.8, "range": "7.9 kJ/mol, 8% of their mean size", "signs": "agree"}, "entropy_at_298_K_J_mol_K": -168.0, "parting": ["H–N 1.02 Å, order 0.98"], "forming": ["W–N 2.25 Å, order 0.49; summed over that group's 2 donor atoms, 0.53", "H–O 2.49 Å, order 0.00"], "charge_on_the_first_reactants_atoms_e": -0.32}]}], "rates": {"°C": [100, 200, 300, 400], "log10_rate_constant_cm3_per_molecule_and_s": {"ωB97M-V": [-20.3, -19.3, -18.6, -18.0], "PW6B95-D3(BJ)": [-20.0, -19.1, -18.4, -17.8], "PBE0-D3(BJ)": [-19.0, -18.3, -17.7, -17.3], "r²SCAN-D4": [-18.2, -17.6, -17.2, -16.8], "CCSD(T)": [-20.6, -19.6, -18.8, -18.2], "range": [2.4, 2.0, 1.6, 1.4]}, "ωB97M-V_log10_chance_per_collision": [-10.9, -10.0, -9.3, -8.7], "ωB97M-V_limited_at_300_°C_by": "a saddle", "ωB97M-V_tunnelling_factor_at_the_highest_saddle": [5.7, 2.8, 2.0, 1.6]}, "doubts": ["A single product has to lose its energy in collisions, so at a reactor's low pressure the rate can be far lower, or the product may fall apart in another way."], "run_times": ["search over shapes, conformers and spins, with the learned potential OrbMol-v2, 3 runs (5 to 11 atoms): 15 to 61 s each on 4 vCPUs (AMD EPYC, Intel Xeon).", "ωB97X-D3(BJ) relaxations and vibrations, and single points in four functionals, in PySCF, 2 runs (5 to 11 atoms): 180 to 1,252 s each on 8 vCPUs (AMD EPYC, Intel Xeon).", "ωB97X-D3(BJ) relaxations and vibrations, and single points in four functionals, in PySCF (6 atoms): 35 s on 4 vCPUs (AMD EPYC).", "search for a reaction's path, with the learned potential OrbMol-v2, 2 runs (11 atoms): 301 to 527 s each on 16 vCPUs (AMD EPYC).", "ωB97X-D3(BJ) saddle search and vibrations, and single points in four functionals, in PySCF (11 atoms): 1,653 s on 8 vCPUs (AMD EPYC).", "ωB97X-D3(BJ) relaxation of a complex, its vibrations, and single points in four functionals, in PySCF (11 atoms): 799 s on 8 vCPUs (AMD EPYC).", "CCSD(T) in a triple-zeta basis, and MP2 in that and a quadruple-zeta one, in PySCF, 2 runs (11 atoms): 1,722 to 1,881 s each on 16 vCPUs (AMD EPYC, Intel Xeon).", "CCSD(T) in a triple-zeta basis, and MP2 in that and a quadruple-zeta one, in PySCF (5 atoms): 248 s on 8 vCPUs (AMD EPYC).", "CCSD(T) in a triple-zeta basis, and MP2 in that and a quadruple-zeta one, in PySCF (6 atoms): 22 s on 4 vCPUs (AMD EPYC)."]}